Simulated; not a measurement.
{"formula": "Sr3ReH7", "space_group": "P6_3/mmc", "property": "Bader charges", "method": {"name": "r²SCAN, with Bader's analysis of the density", "program": "our DFT code", "known_error": "In our tests on over 100 crystals, our DFT code's and VASP's mean charges of an element differed by 0.01 e in the median, and by about 0.3 e at most, in perchlorates, where our DFT code's match a calculation with all the electrons."}, "notes": ["Sites are numbered by element in the order of the structure's list, and are given only where an element's atoms differ by 0.05 e or more.", "A Bader charge is not an oxidation state: in a salt it's usually smaller, and in an alloy it also counts how the atoms share the space.", "Our own script averages the atoms' charges, and gives any maximum of the density on a bond between two like atoms of a non-metal or metalloid to those atoms.", "The values leave out spin–orbit coupling.", "The remaining notes are on the crystal's structure and ground state.", "With spin–orbit coupling a gap in r²SCAN is usually too narrow, so it needn't be nearer the real one than the gap without."], "structure": {"cell": {"a": 5.494, "c": 12.96}, "sites": [["Sr", "2b", 0, 0, 0.25], ["Sr", "4f", "1/3", "2/3", 0.0624], ["Re", "2a", 0, 0, 0], ["H", "2c", "1/3", "2/3", 0.25], ["H", "12k", 0.1511, 0.3022, 0.5834]], "relaxed_in": "r²SCAN", "starting_structure": "a guess, made by putting other elements into another crystal's structure, and relaxing or resizing it with learned potentials"}, "values": {"mean_charges_e": {"Sr": 1.47, "Re": 0.06, "H": -0.64}, "charges_of_unlike_sites_e": {"Sr1": 1.52, "Sr2": 1.44, "H1": -0.78, "H2": -0.61}, "mean_basin_volumes_Å3": {"Sr": 20.1, "Re": 19.4, "H": 12.2}}, "ground_state": {"method": "r²SCAN", "program": "our DFT code", "energy_above_hull_meV_per_atom": 44, "magnetic_order": "none"}, "notes_on_the_results": {"notes": ["The basins leave out 3% of the cell, where the density is under 0.001 electrons per bohr³.", "The remaining notes are on the crystal's structure and ground state.", "At its size, the gap in r²SCAN is typically 20 to 40% too narrow, by our tests, and can be under half the real one."]}, "run_times": {"this_property": ["Our DFT code, r²SCAN single point with Bader charges (22 atoms, 147 k-points): 33 s on 4 vCPUs (Intel Xeon)."]}}